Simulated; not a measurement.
{"reaction": "Hf(MeCp)2(CH3)2 + Si(NH2)4 → Hf(MeCp)(CH3)2(NH2) + Si(NH2)3(cyclo[C(CH3)CHCHCHCH])", "site": "Si(NH2)4 stands for an amino group. The surface is silicon nitride.", "what": "Exchange. It breaks Hf–C and Si–N, and makes Hf–N and Si–C.", "abbreviations": {"MeCp": "methylcyclopentadienyl, C6H7"}, "about": "In area-selective deposition, unwanted growth often starts at a few sites or flaws of the surface that should stay bare. This is one first reaction at such a site, of a precursor, a fragment of one, an inhibitor, a co-reactant or a by-product. The second reactant is a small molecule that stands for one site of a surface, and its other groups only cap the bonds that would go on into the solid. It's free in the gas, so it lacks the solid's stiffness, crowding and neighbouring sites, and a cap that bends round and binds can set a value or a trend. Each molecule is taken as a monomer, though some dimerise, as many of Al's do. The entropies and rates are those of two free molecules, so they don't give a chance of sticking to a surface. The reaction was listed by rule, so the same pair may react faster in another way, and its molecules may never have been made. A complex may be held by a cap, and needn't be the lowest. Formulas show which atoms were joined at the start, and no multiple bonds.", "method": {"program": "PySCF 2.15.1, in Gaussian basis sets with density fitting. Elements beyond Kr have scalar-relativistic core potentials, and lighter ones no relativity.", "search": "The learned potential OrbMol-v2 searched each molecule's shapes, conformers and spins. It sought the path from random guesses with the bonds half made, and by drawing the free molecules together, and followed each saddle down on both sides. Isomers of one complex are taken to interconvert freely.", "structures": "The lowest few forms of each molecule and the lowest path's saddles were relaxed in ωB97X-D3(BJ), in def2-TZVP with def2-SVP on C and H. So were that path's intermediates, and the reactants' complex and the deepest one where the potential binds them by over 34 kJ/mol, in one whole spin. That functional also gave the harmonic vibrations (by finite differences), the dipoles, the Mayer bond orders and the Hirshfeld charges, whose free atoms are spherical, spin-restricted Hartree–Fock ones.", "energies": "Single points on those structures in def2-TZVPD, with no counterpoise correction. ωB97M-V is the main method, and each molecule has the spin that is lowest in it. Open shells are unrestricted, and so is a singlet saddle, pair's complex or molecule with a partly filled d shell, where ωB97X-D3(BJ) finds that lower. Those states were tested for stability only in that functional, from which the others start. The d⁰ molecules of Cr, Ru and Os were tested too, unless a doubt says otherwise, but are taken as open shells only where all four functionals prefer that by 8 kJ/mol or more, since exact exchange favours it. Other singlet molecules are restricted and untested. r²SCAN has no exact exchange, and usually puts barriers too low. Spin–orbit coupling is left out, but for the levels of free O, OH and halogen atoms, which are from separate first-order PBE0 runs in our DFT code.", "thermal_terms": "Ideal gases at 1 bar, of rigid rotors with unscaled harmonic vibrations, each in one conformer. The entropy of modes under about 100 cm⁻¹ is damped by Grimme's formula. All the methods share these terms.", "rates": "Transition-state theory from the free reactants over each saddle, with Eckart's tunnelling. That is in series with their meeting, as hard spheres 5 Å across, and with the products' parting, by detailed balance with such a meeting (or for a single product, with its falling apart at kT/h). They're forward rates, in the limit of high pressure, with any complex in a steady state. An error of 10 kJ/mol changes one eightfold at 300 °C. The shared entropies' error can be tenfold too, and isn't in the spread."}, "known_errors": ["Against measurements on small molecules, ωB97M-V missed three of our five marks. Its reaction enthalpies are off by 7 kJ/mol on average (8%) in 27 cases with no transition metal, which passed, and by 20 (24%) in 14 with one, which missed. Its 16 rates of abstraction are off threefold on average, which passed. Its 12 other rates are off twentyfold, and their changes between like cases by 106%, which missed. The worst are its only two of transition metals: Ti(NMe2)4 with NH3 is ten million times too slow, for no known reason, and Fe(CO)4 with H2, which changes spin, 20,000 times too fast. Its 20 activation energies are off by 7 kJ/mol (42%), which missed. In that order CCSD(T), which lacks that Ti case, is off by 6%, 16%, elevenfold, eightfold and 21%. Four more cases have no calculated rate. Nearly all the rates are of silanes and germanes, and none is of Mo, W, Ru, Rh or Ir, nor of an exchange between centres, a silylation, an addition to an oxo or a transfer of O.", "In 47 random cases with a rate, most of them small, a separate search from other random starts gave one over ten times higher in 1 (2%), by 300,000 times, and over ten times lower in 2.", "DFT refines only the potential's lowest saddle for a stage, unless that fails. ", "No site's model was checked against a measurement on a surface. So a small difference between two sites may be chance."], "molecules": {"Hf(MeCp)2(CH3)2": {"spin": "singlet", "reacting_bonds": ["Hf–C 2.49 Å, order 0.36; summed over that group's 5 donor atoms, 1.62"], "charges_e": ["Hf +0.53"], "dipole_D": 1.94, "symmetry_number": 2}, "Si(NH2)4": {"spin": "singlet", "reacting_bonds": ["Si–N 1.72 Å, order 1.18"], "charges_e": ["Si +0.46"], "dipole_D": 0.01, "symmetry_number": 4}, "Hf(MeCp)(CH3)2(NH2)": {"spin": "singlet", "reacting_bonds": ["Hf–N 2.04 Å, order 1.13"], "charges_e": ["Hf +0.64"], "dipole_D": 1.38, "symmetry_number": 1}, "Si(NH2)3(cyclo[C(CH3)CHCHCHCH])": {"spin": "singlet", "reacting_bonds": ["Si–C 1.92 Å, order 0.86"], "charges_e": ["Si +0.45"], "dipole_D": 1.09, "symmetry_number": 1}}, "reaction_enthalpy_at_298_K_kJ_mol": {"ωB97M-V": 155.1, "PW6B95-D3(BJ)": 166.5, "PBE0-D3(BJ)": 148.8, "r²SCAN-D4": 146.3, "range": "20.2 kJ/mol, 13% of their mean size", "signs": "agree"}, "of_which_zero_point_kJ_mol": -15.1, "reaction_entropy_at_298_K_J_mol_K": 70.9, "ωB97M-V_reaction_free_energy_at_1_bar_kJ_mol": {"100 °C": 129.2, "200 °C": 122.9, "300 °C": 116.5, "400 °C": 110.1}, "paths": [{"whole_spin": "singlet", "tries": 248, "path": "The lowest that one search found. A lower one may exist.", "another_search": "Those tries were in two searches, and the other's path is 0.1 powers of ten slower at 300 °C in ωB97M-V.", "stages": [{"saddle_between": "the reactants' complex and the products' complex, by descents on the potential, whose saddle is like this one", "imaginary_mode_cm-1": "163i", "enthalpy_over_the_free_reactants_at_298_K_kJ_mol": {"ωB97M-V": 174.2, "PW6B95-D3(BJ)": 166.9, "PBE0-D3(BJ)": 164.2, "r²SCAN-D4": 165.9, "range": "10.0 kJ/mol, 6% of their mean size", "signs": "agree"}, "of_which_zero_point_kJ_mol": 6.5, "entropy_at_298_K_J_mol_K": -193.6, "parting": ["Hf–C 3.90 Å, order 0.00", "Si–N 1.80 Å, order 0.94"], "forming": ["Hf–N 2.35 Å, order 0.54", "Si–C 2.55 Å, order 0.36"], "other_bonds_between_the_two": ["Hf–N 2.37 Å, order 0.50"], "charge_on_the_first_reactants_atoms_e": -0.19, "structure_Å": "Hf 0.00 0.00 0.00; C -2.01 -0.05 -1.03; H -1.90 0.29 -2.07; H -2.78 0.60 -0.58; H -2.45 -1.07 -1.07; C 0.53 2.06 -0.76; H -0.26 2.80 -0.53; H 1.47 2.44 -0.33; H 0.65 2.07 -1.86; C 0.42 -0.49 -3.50; H 1.09 -0.86 -4.29; H -0.59 -0.85 -3.72; H 0.41 0.61 -3.55; C 0.89 -0.98 -2.16; C 0.32 -2.05 -1.42; H -0.56 -2.63 -1.71; C 1.09 -2.23 -0.24; H 0.90 -2.97 0.54; C 2.13 -1.27 -0.24; H 2.91 -1.15 0.51; C 2.00 -0.50 -1.43; H 2.64 0.33 -1.72; C -1.60 2.11 1.85; H -2.48 2.75 1.70; H -1.68 1.37 1.03; H -0.73 2.75 1.64; C -1.56 1.52 3.24; C -0.90 2.24 4.31; H -0.01 2.86 4.20; C -1.58 2.02 5.50; H -1.29 2.37 6.49; C -2.73 1.20 5.20; H -3.46 0.84 5.93; C -2.73 0.92 3.85; H -3.51 0.37 3.31; N -1.14 -1.01 1.79; H -2.09 -0.68 1.90; H -1.17 -2.02 1.71; Si -0.01 -0.51 3.11; N -0.41 -0.82 4.73; H -1.09 -0.25 5.21; H 0.33 -1.14 5.33; N 1.23 -1.75 3.01; H 1.16 -2.58 3.57; H 1.94 -1.83 2.31; N 0.94 0.65 2.08; H 0.76 1.63 2.26; H 1.94 0.50 2.17"}], "lowest_complexes_found": [{"what": "the products' complex", "enthalpy_over_the_free_reactants_at_298_K_kJ_mol": {"signs": "agree"}, "entropy_at_298_K_J_mol_K": -198.6, "parting": ["Hf–C 4.41 Å, order 0.00", "Si–N 1.98 Å, order 0.76"], "forming": ["Hf–N 2.30 Å, order 0.56", "Si–C 2.01 Å, order 0.80"], "other_bonds_between_the_two": ["Hf–N 2.40 Å, order 0.43", "Hf–N 2.41 Å, order 0.46"], "charge_on_the_first_reactants_atoms_e": -0.18}]}], "rates": {"°C": [100, 200, 300, 400], "log10_rate_constant_cm3_per_molecule_and_s": {"ωB97M-V": [-41.1, -35.9, -32.5, -30.1], "PW6B95-D3(BJ)": [-40.0, -35.1, -31.8, -29.5], "PBE0-D3(BJ)": [-39.6, -34.8, -31.6, -29.3], "r²SCAN-D4": [-39.9, -34.9, -31.7, -29.4], "range": [1.5, 1.1, 0.9, 0.8]}, "ωB97M-V_log10_chance_per_collision": [-31.5, -26.3, -23.0, -20.6], "ωB97M-V_limited_at_300_°C_by": "a saddle", "ωB97M-V_tunnelling_factor_at_the_highest_saddle": [1.0, 1.0, 1.0, 1.0]}, "doubts": ["Some of these results are doubtful; see the notes after them."], "notes_on_the_results": {"doubts": ["The highest saddle is also held by another of the model's groups (Hf–N 2.37 Å, order 0.50). Unless that is a neighbouring group of the site itself, a surface may not offer it, so the saddle may lie too low."]}, "run_times": ["search over shapes, conformers and spins, with the learned potential OrbMol-v2, 2 runs (25 to 35 atoms): 94 to 327 s each on 16 vCPUs (AMD EPYC, Intel Xeon).", "ωB97X-D3(BJ) relaxations and vibrations, and single points in four functionals, in PySCF (35 atoms): 4,568 s on 16 vCPUs (AMD EPYC).", "search over shapes, conformers and spins, with the learned potential OrbMol-v2, 2 runs (13 to 23 atoms): 44 to 88 s each on 4 vCPUs (AMD EPYC).", "ωB97X-D3(BJ) relaxations and vibrations, and single points in four functionals, in PySCF, 3 runs (13 to 25 atoms): 249 to 3,786 s each on 8 vCPUs (AMD EPYC).", "search for a reaction's path, with the learned potential OrbMol-v2 (48 atoms): 8,081 s on 16 vCPUs (AMD EPYC).", "ωB97X-D3(BJ) saddle search and vibrations, and single points in four functionals, in PySCF, 2 runs (48 atoms): 14,972 to 44,543 s each on 32 vCPUs (AMD EPYC).", "ωB97X-D3(BJ) relaxation of a complex, its vibrations, and single points in four functionals, in PySCF, 2 runs (48 atoms): 16,213 to 21,559 s each on 32 vCPUs (AMD EPYC, Intel Xeon).", "search for a reaction's path, with the learned potential OrbMol-v2 (48 atoms): 4,263 s on 32 vCPUs (AMD EPYC)."]}